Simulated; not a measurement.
{"property": "local vibrational modes of a defect", "host": "germanium", "formula": "Ge", "defect": "S on a site of Ge paired with a vacancy of Ge", "symbol": "S_Ge–v_Ge", "charge": "0", "method": "Plane-wave PAW DFT in VASP 6.6.1, in the meta-GGA r²SCAN, was to relax the defect in a supercell, of 64 sites with a 2×2×2 k-mesh, and find its modes by finite displacements. The form and spin that it starts from were the lowest at this charge in HSE06, in a search of many sites, shapes and spins in our DFT code, on an earlier build, in which this charge is stable for some Fermi levels. That leaves out states whose carrier spreads into the host's bands. Such a search misses a lower form in about 4% of cases.", "no_result_in_r²SCAN_in_that_cell": "Its highest filled level and its lowest empty one nearly coincide. So it has no wavenumbers here, which doesn't show that the real defect lacks local modes.", "run_times": ["r²SCAN relaxation, force constants and local modes, in VASP, with no result: 2,142 s on 32 vCPUs (Intel Xeon)."]}